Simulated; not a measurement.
{"material": "R-3m Ba₃V₂O₈(01-12) on F-43m GaN(110)", "family": "junctions of semiconductors and insulators", "design": {"substrate": "GaN F-43m", "film": "Ba3V2O8", "fit": 1}, "method": "One abrupt interface between two stoichiometric slabs in vacuum, at 0 K, with the film strained to the substrate. Indices are on the axes of each space group's standard setting. Each crystal was relaxed beforehand in r²SCAN+rVV10 in VASP. The learned potential PET-MAD ranked its faces and endings, and with D3 chose the arrangement, and but for magnetic metals and some other magnets set the film's thinning and inner displacements and each slab's far face, which DFT holds as they are. r²SCAN+rVV10 in our DFT code (PAW, 480 eV, dipole correction) relaxed up to 6 Å on each side of the interface, and the same atoms of each slab alone, for up to three pairs of endings. The values are those of the pair with the highest work of separation less the cost of its two cuts, which is the potential's less what the bare slabs gain in DFT. Band edges are those of the unstrained bulk crystals in HSE06, plus any spin–orbit shift from r²SCAN in VASP, lined up by the atoms' potentials in each slab's middle, and followed to the interface along any field there.", "check_against_measurements": {"summary": "The valence offsets were compared with published measurements on 103 pairs, whatever face was measured, and the conduction offsets on 40, many of them derived from measured gaps. They were 0.91 and 0.93 eV off (root mean square). Half of the valence offsets were within 0.38 eV, but 19 missed by over 1 eV, and the worst by 3.9 eV. Sorted afterwards, those with a face that is said to be made neutral by a partly filled plane, or with a warning of a field, did no better than predicting no change, and those with a gap of over 6 eV were about 1.2 eV off. The work and the dipole are unchecked. About a fifth of the library was added after this comparison: most of its magnets, ordered alloys and semimetals, every crystal of over 24 atoms, and those with Pr, Nd or a noble gas.", "properties": {"valence offset": {"bar": "missed, with a mean error in a change of 0.92 eV, against a bar of 0.35 and 1.76 for predicting no change", "least_change_taken_as_resolved": "0.95 eV"}, "conduction offset": {"bar": "missed, with a mean error in a change of 0.70 eV, against a bar of 0.35 and 1.42 for predicting no change", "least_change_taken_as_resolved": "0.95 eV"}}}, "known_limit": "Our DFT code often warns that a k-mesh, which is shifted off Γ, lacks the crystal's symmetry. For 107 bulk crystals with that warning, the HSE06 gaps were within 0.1 eV of VASP's. Its effect on the slabs is untested.", "warnings": ["Nothing tests how far the two crystals would react in time, or whether this interface could be grown. Other faces, endings or oxygen contents can give very different values."], "caution": "Some of these results are doubtful; see the notes after them.", "substrate": {"formula": "GaN", "space_group": "F-43m", "lattice_lengths_A": [4.497, 4.497, 4.497], "face": "(110)", "cells_in_the_ending": 1, "outer_planes_before_relaxing": "GaN, GaN at 1.6 Å", "on_the_relaxed_bare_face": "each element's outermost atom lies at a depth of 0.0 Å for N and 0.2 Å for Ga", "hse06_gap_eV": 3.0, "r2scan_rvv10_gap_without_spin_orbit_coupling_eV": 2.14, "spin_orbit_coupling_included": true, "bare_ionisation_energy_eV": 6.66, "bare_electron_affinity_eV": 3.66}, "film": {"formula": "Ba3V2O8", "space_group": "R-3m", "lattice_lengths_A": [5.751, 5.751, 21.286], "face": "(01-12)", "cells_in_the_ending": 1, "outer_planes_before_relaxing": "BaO, O at 0.5 Å, V at 1.2 Å, BaO₄ at 2.1 Å", "on_the_relaxed_bare_face": "each element's outermost atom lies at a depth of 0.0 Å for O, 0.5 Å for Ba and 1.3 Å for V", "note": "The lattice lengths are the unstrained crystal's, and the bare levels the strained film's.", "hse06_gap_eV": 5.34, "r2scan_rvv10_gap_without_spin_orbit_coupling_eV": 4.16, "spin_orbit_coupling_included": true, "bare_ionisation_energy_eV": 6.68, "bare_electron_affinity_eV": 1.33}, "fit": "1 cell of Ba₃V₂O₈(01-12) on 3 of GaN(110), with [2-1-10] along [1-1-2], in 42.9 Å² and 124 atoms; the film is strained by −0.6% and −4.2% in the plane and +2.1% along its normal", "values": {"valence_offset_eV": -2.5, "conduction_offset_eV": -0.16, "work_of_separation_J_per_m2": 1.02, "shortest_distance_across_A": 1.99, "interface_dipole_eV": -2.49, "alignment": "staggered (type II), with the lower conduction edge in Ba₃V₂O₈ and the higher valence edge in GaN"}, "standard_errors": {}, "definitions": {"valence_offset_eV": "The film's valence edge less the substrate's.", "conduction_offset_eV": "The film's conduction edge less the substrate's.", "work_of_separation_J_per_m2": "The energy to part the interface into two relaxed slabs, with the film still strained.", "shortest_distance_across_A": "The shortest distance between an atom of the substrate and one of the film.", "interface_dipole_eV": "How far joining raises the film's levels against the substrate's, from where a common vacuum level puts them."}, "search": ["the learned potential PET-MAD, with D3's dispersion, relaxed 32 placings, and has a work of separation of 1.06 J/m² for this one", "GaN ends, before relaxing and in one cell of its face, in GaN, GaN at 1.6 Å", "Ba₃V₂O₈ ends, before relaxing and in one cell of its face, in BaO, O at 0.5 Å, V at 1.2 Å, BaO₄ at 2.1 Å"], "other_endings": [], "bonding": "shortest distance across 1.99 Å (O–Ga, the film's atom first); contacts within 1.17 times their covalent radii and 0.7 Å of both atoms' shortest: O–Ga 4.7 per nm² at 1.99–2.05 Å, Ba–N 2.3 per nm² at 2.55 Å", "structure": {"cell_A": [[3.18, 4.497, 0.0], [-6.359, 4.497, 0.0], [0.0, 0.0, 51.2]], "symbols": "Ga N Ga N Ga N Ga N Ga N Ga N Ga N Ga N Ga N Ga N Ga N Ga N Ga N Ga N Ga N Ga N Ga N Ga N Ga N Ga N Ga N Ga N Ga N Ga N Ga N Ga N Ga N Ga N Ga N Ga N Ga N Ga N Ga N Ga N Ga N Ga N O Ba O V O O Ba O O V O Ba O O Ba O V O O Ba O O V O Ba O O Ba O V O O Ba O O V O Ba O O Ba O V O O Ba O O V O Ba O", "substrate_atoms": 72, "positions_from_the_learned_potential_A": [[-1.59, 6.96, 7.12], [-3.18, 3.36, 6.89], [-3.18, 4.51, 8.45], [-1.59, 5.61, 8.49], [-1.59, 6.75, 10.1], [-3.18, 7.88, 10.08], [-3.18, 4.5, 11.67], [-1.59, 5.62, 11.67], [-1.59, 6.74, 13.26], [-3.18, 7.87, 13.26], [-0.0, 4.5, 14.85], [-1.59, 5.62, 14.85], [-1.59, 6.74, 16.44], [-3.18, 3.37, 16.44], [-3.18, 4.5, 18.03], [-1.59, 5.62, 18.03], [-1.59, 6.75, 19.61], [-3.18, 7.87, 19.6], [-3.17, 4.5, 21.19], [-1.59, 5.62, 21.17], [-1.57, 6.76, 22.76], [-3.17, 7.87, 22.78], [-3.17, 4.65, 24.24], [-1.56, 5.61, 24.25], [1.59, 2.47, 7.12], [-3.18, 7.86, 6.89], [0.0, 0.02, 8.45], [-4.77, 5.61, 8.49], [1.59, 2.26, 10.1], [0.0, 3.38, 10.08], [0.0, 0.0, 11.67], [-4.77, 5.62, 11.67], [1.59, 2.25, 13.26], [0.0, 3.37, 13.26], [-3.18, 4.5, 14.85], [-4.77, 5.62, 14.85], [1.59, 2.25, 16.44], [-3.18, 7.87, 16.44], [0.0, 0.0, 18.03], [-4.77, 5.62, 18.03], [1.59, 2.25, 19.62], [-0.0, 3.37, 19.61], [0.0, 0.01, 21.17], [-4.76, 5.63, 21.19], [1.6, 2.27, 22.82], [-0.02, 3.32, 22.81], [-0.01, 0.27, 24.13], [-4.75, 5.62, 24.36], [-1.59, 2.47, 7.12], [0.0, 3.36, 6.89], [0.0, 4.51, 8.45], [1.59, 5.61, 8.49], [-1.59, 2.26, 10.1], [-3.18, 3.38, 10.08], [-0.0, 4.5, 11.67], [-1.59, 1.12, 11.67], [-1.59, 2.25, 13.26], [-3.18, 3.37, 13.26], [3.18, 4.5, 14.85], [1.59, 5.62, 14.85], [-1.59, 2.25, 16.44], [-0.0, 3.37, 16.44], [-0.0, 4.5, 18.03], [-1.59, 1.12, 18.03], [-1.59, 2.24, 19.63], [-3.18, 3.37, 19.61], [-0.01, 4.48, 21.22], [1.58, 5.61, 21.21], [-1.62, 2.22, 22.86], [-3.17, 3.37, 22.78], [-0.02, 4.51, 24.36], [1.54, 5.56, 24.42], [-3.57, 7.92, 44.31], [-4.53, 5.22, 43.77], [0.58, 4.99, 43.45], [1.9, 4.05, 43.0], [-2.5, 5.42, 42.15], [-4.04, 3.24, 42.16], [-1.36, 2.98, 41.95], [-0.23, 0.53, 42.03], [1.33, 2.73, 42.03], [-1.49, 6.45, 41.25], [-0.21, 5.56, 40.55], [-4.53, 5.22, 40.16], [-2.44, 7.13, 39.99], [-0.41, 2.3, 39.55], [1.67, 4.21, 39.39], [-2.64, 3.91, 38.96], [-1.37, 3.0, 38.3], [-5.8, 4.42, 37.6], [-4.18, 6.64, 37.63], [-1.5, 6.46, 37.46], [-0.39, 4.0, 37.33], [-2.0, 1.78, 37.3], [-4.82, 5.42, 36.63], [-3.53, 4.55, 35.95], [1.7, 4.19, 35.57], [0.58, 1.58, 35.36], [-0.53, 5.81, 34.96], [-1.65, 3.19, 34.76], [-2.78, 7.32, 34.39], [-1.49, 6.46, 33.7], [0.44, 3.38, 33.0], [-1.13, 1.1, 33.03], [-4.81, 5.42, 32.85], [-3.7, 2.97, 32.72], [-2.13, 5.24, 32.69], [1.42, 4.38, 32.02], [-3.67, 7.97, 31.36], [-1.6, 3.15, 30.95], [0.47, 5.09, 30.75], [-3.86, 4.7, 30.39], [-1.8, 6.64, 30.23], [0.33, 1.92, 29.72], [-4.79, 5.41, 29.13], [-2.35, 2.12, 27.84], [-1.38, 4.58, 28.37], [1.42, 4.22, 28.35], [-3.75, 6.38, 28.22], [-5.48, 4.13, 28.25], [-1.71, 3.5, 27.09], [-0.26, 3.58, 26.12], [-1.69, 6.73, 26.58], [-2.99, 4.07, 26.11]], "relaxed_positions_A": [[-1.59, 6.96, 7.12], [-3.18, 3.36, 6.89], [-3.18, 4.51, 8.45], [-1.59, 5.61, 8.49], [-1.59, 6.75, 10.1], [-3.18, 7.88, 10.08], [-3.18, 4.5, 11.67], [-1.59, 5.62, 11.67], [-1.59, 6.74, 13.26], [-3.18, 7.87, 13.26], [0.0, 4.5, 14.85], [-1.59, 5.62, 14.85], [-1.59, 6.74, 16.44], [-3.18, 3.37, 16.44], [-3.18, 4.5, 18.03], [-1.59, 5.62, 18.03], [-1.59, 6.75, 19.6], [-3.18, 7.87, 19.61], [-3.17, 4.51, 21.18], [-1.59, 5.62, 21.17], [-1.57, 6.76, 22.75], [-3.17, 7.88, 22.8], [-3.17, 4.67, 24.22], [-1.55, 5.62, 24.25], [1.59, 2.47, 7.12], [-3.18, 7.86, 6.89], [0.0, 0.02, 8.45], [-4.77, 5.61, 8.49], [1.59, 2.26, 10.1], [0.0, 3.38, 10.08], [0.0, 0.0, 11.67], [-4.77, 5.62, 11.67], [1.59, 2.25, 13.26], [0.0, 3.37, 13.26], [-3.18, 4.5, 14.85], [-4.77, 5.62, 14.85], [1.59, 2.25, 16.44], [-3.18, 7.87, 16.44], [0.0, 0.0, 18.03], [-4.77, 5.62, 18.03], [1.59, 2.25, 19.61], [-0.0, 3.37, 19.62], [0.0, 0.02, 21.18], [-4.76, 5.63, 21.2], [1.6, 2.27, 22.82], [-0.02, 3.33, 22.81], [-0.01, 0.28, 24.14], [-4.75, 5.64, 24.39], [-1.59, 2.47, 7.12], [0.0, 3.36, 6.89], [0.0, 4.51, 8.45], [1.59, 5.61, 8.49], [-1.59, 2.26, 10.1], [-3.18, 3.38, 10.08], [0.0, 4.5, 11.67], [-1.59, 1.12, 11.67], [-1.59, 2.25, 13.26], [-3.18, 3.37, 13.26], [3.18, 4.5, 14.85], [1.59, 5.62, 14.85], [-1.59, 2.25, 16.44], [0.0, 3.37, 16.44], [0.0, 4.5, 18.03], [-1.59, 1.12, 18.03], [-1.59, 2.24, 19.63], [-3.18, 3.37, 19.61], [-0.01, 4.48, 21.22], [1.58, 5.61, 21.22], [-1.62, 2.22, 22.86], [-3.17, 3.37, 22.79], [-0.01, 4.51, 24.34], [1.54, 5.57, 24.46], [-3.54, 7.95, 44.26], [-4.51, 5.25, 43.72], [0.6, 5.02, 43.39], [1.92, 4.08, 42.95], [-2.48, 5.45, 42.1], [-4.01, 3.28, 42.11], [-1.34, 3.01, 41.9], [-0.21, 0.56, 41.98], [1.35, 2.76, 41.98], [-1.47, 6.48, 41.2], [-0.19, 5.59, 40.5], [-4.5, 5.26, 40.11], [-2.42, 7.16, 39.94], [-0.39, 2.33, 39.5], [1.69, 4.24, 39.34], [-2.62, 3.94, 38.91], [-1.35, 3.03, 38.25], [-5.78, 4.45, 37.55], [-4.16, 6.67, 37.58], [-1.48, 6.49, 37.41], [-0.37, 4.04, 37.27], [-1.98, 1.82, 37.25], [-4.79, 5.45, 36.57], [-3.51, 4.58, 35.9], [1.72, 4.23, 35.52], [0.6, 1.61, 35.31], [-0.51, 5.84, 34.91], [-1.63, 3.22, 34.71], [-2.76, 7.36, 34.34], [-1.47, 6.49, 33.65], [0.46, 3.42, 32.95], [-1.11, 1.13, 32.98], [-4.79, 5.46, 32.8], [-3.67, 3.0, 32.67], [-2.1, 5.28, 32.64], [1.44, 4.41, 31.97], [-3.64, 8.0, 31.34], [-1.58, 3.19, 30.86], [0.5, 5.12, 30.7], [-3.83, 4.73, 30.34], [-1.78, 6.68, 30.15], [0.37, 1.96, 29.72], [-4.77, 5.45, 29.09], [-2.38, 2.2, 27.91], [-1.36, 4.65, 28.36], [1.42, 4.27, 28.25], [-3.74, 6.42, 28.18], [-5.48, 4.18, 28.22], [-1.72, 3.54, 27.1], [-0.27, 3.57, 26.14], [-1.69, 6.78, 26.51], [-2.99, 4.11, 26.12]], "largest_force_eV_per_A": 0.037}, "notes_on_the_results": {"warnings": ["The joined cell has rearranged, moving an atom of O in Ba₃V₂O₈ by 1.2 Å, and another search could end elsewhere."]}, "run_times": ["structure search with the learned potential PET-MAD and D3 (124 atoms): 258 s on 16 vCPUs (AMD EPYC).", "r²SCAN+rVV10 potentials and edges of a bulk crystal in our DFT code, 2 runs (2 to 13 atoms): 6 s each on 16 vCPUs (AMD EPYC).", "HSE06 band edges of a bulk crystal in our DFT code, 2 runs (2 to 13 atoms): 4 to 21 s each on 16 vCPUs (AMD EPYC).", "r²SCAN+rVV10 relaxation of a slab in our DFT code, 3 runs (52 to 124 atoms): 77 to 366 s each on 16 vCPUs (Intel Xeon).", "r²SCAN+rVV10 single point of a slab in our DFT code, 3 runs (52 to 124 atoms): 46 to 184 s each on 16 vCPUs (Intel Xeon)."]}